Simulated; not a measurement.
{"property": "local vibrational modes of a defect", "host": "silicon", "formula": "Si", "defect": "an interstitial H paired with an interstitial N", "symbol": "H_i–N_i", "charge": "0", "space_group_of_the_host": "Fd-3m", "series": ["Local modes of an interstitial H paired with another defect, in silicon", "Local modes of H_i–N_i in silicon, by charge", "Local modes of H_i–N_i(0) across hosts"], "method": "Every value is calculated by DFT, and not measured, in the plane-wave PAW program VASP 6.6.1, and is in the meta-GGA r²SCAN unless it's under another method's name. The cell has 216 sites, on the lattice of r²SCAN in our DFT code, with one mean-value k-point, a cutoff of 500 eV and the PAW files H_GW, N_GW_new and Si. Each run began with a rough one in PBEsol. The form and spin that it starts from were the lowest at this charge in HSE06, in a search of many sites, shapes and spins in our DFT code, on an earlier build, in which this charge is stable for some Fermi levels. That leaves out states whose carrier spreads into the host's bands. Such a search misses a lower form in about 4% of cases. r²SCAN relaxed that start, and moved each light atom (H#2 and N#1) by ±0.02 Å along three axes. The other force constants began as the perfect supercell's in r²SCAN, with guessed springs for new bonds. Those that a local mode needs were then calculated, by further moves along it, until at least 95% of it lay along calculated moves. That analysis is by our own code. To compare methods, r²SCAN, the screened hybrid HSE06 and the GGAs PBEsol and RPBE were each set to relax the defect in a cell of 64 sites with one k-point, and to move it there along the highest of those modes, up to three (only the highest of a degenerate set), allowing for a small change in their shape. All keep that one lattice. Each method's own would change its values. A stretch's anharmonic levels solve Schrödinger's equation on r²SCAN's curve along that mode alone. That leaves out its coupling to bends, rotation and the neighbours' own motion, which matters most for H between two atoms or in a strong hydrogen bond. There is no dispersion term, spin–orbit coupling, temperature or zero-point expansion of the lattice.", "lab_check": "For modes of H, r²SCAN passed a check against 43 measured lines, mostly stretches, in Si, Ge, III–V and II–VI compounds and oxides. Taking the anharmonic fundamental where one is given, it was 3.3% off on average and 12% at worst, and its changes between defects in one host were 15% off, with the right sign in all 61 that were over 3%. Ten of those stretches have only a harmonic value, which was 5% too high on average. With the same anharmonic shifts, HSE06 was about 4% off (mostly too high), PBEsol 6% (mostly too low) and RPBE 3%. For modes of heavier atoms, r²SCAN passed a check against 45 measured lines in semiconductors, with none in an oxide. It found no mode for one. Its harmonic values of the rest were 2.0% off on average and 9% at worst, and its changes between defects in one host were 8% off, with the right sign in 269 of the 270 that were over 3%. HSE06 was about 2% off, and PBEsol and RPBE 3 to 4% too low. Over both H and heavier atoms, 45 isotope shifts were 4.6% off. Most of the measured lines were read in abstracts, reviews and tables, and no mode in a gap of the host's bands was among them.", "known_error": "In four defects in silicon, a 2×2×2 k-mesh changed the local modes in this cell by at most 1.3%. But it changed the two of H beside Pt by 6% and 25%, and H beside Ag didn't converge on it, so a defect with a deep level and a soft bond can be much further off. Harder PAW files at 950 eV changed 115 defects' modes by 0.5% on average and 7% at most. Moving every atom changed three defects' by at most 0.2%. A mode near a band's edge can count as local in one cell and not in another, and one can be missed if it's weakly localised, above all in a gap, or if it lies mostly on a displaced neighbour. Under 1,000 cm⁻¹ HSE06's values, which come from its forces, are now and then rough. ", "definitions": "A local mode here lies outside the perfect crystal's phonon bands (over 1% above their top, or in a gap and 2.5% clear of them), and has at least 30% of its kinetic energy on the light atoms and their neighbours. The defect's other atoms may have modes of their own, which are given apart, and only where they were calculated and lie over 2% above the bands. The point group is that of the atoms within about 3 Å of the defect, to 0.05 Å. Modes that it makes degenerate are given as one, at their mean, since the cell's shape and its k-points can split them, and can lower the point group too. Wavenumbers are harmonic unless they're called anharmonic, and are for each element's commonest isotope. Whether a mode shows in infrared absorption or Raman scattering isn't calculated. A light atom's force constants and own wavenumbers are with every other atom held, along its three principal axes, and aren't lines of a spectrum. Its quartiles are those of the wavenumbers among which its kinetic energy along that axis is shared once all atoms move. Inside the host's bands these are rough, since they rest mostly on the perfect crystal's force constants, and are no sharp lines. A small v is a vacancy.", "notes": ["In the search r²SCAN preferred a somewhat different structure, so in r²SCAN this one may be metastable."], "structure_in_r²SCAN": {"shape": "One N lies between the sites, with 1 H at 1.02 Å and 2 Si at 1.70 to 1.71 Å. One H lies between the sites, with 1 N at 1.02 Å and 6 Si at 2.23 to 2.57 Å. Those two atoms are 1.02 Å apart. Of the host's other atoms, these have drawn apart: Si–Si from 2.36 to 3.25 Å.", "point_group": "C1", "atoms_Å": {"N#1": "0.000 0.000 0.000", "H#2": "-0.742 -0.694 -0.029", "Si#3": "1.316 -0.598 -0.898", "Si#4": "-0.552 1.278 0.987"}, "largest_force_left_eV/Å": 0.006}, "electrons_in_r²SCAN": {"net_spin_μB": 0, "least_gap_within_one_spin_at_the_k_point_eV": 1.12, "energies_of_other_net_spins_above_it_unrelaxed_with_64_sites_and_one_k_point_eV": {"2 μB": 1.32}}, "top_of_the_host's_phonon_bands_in_r²SCAN": "519 cm⁻¹, from the force constants of a perfect cell of 216 sites.", "local_modes": [{"r²SCAN_wavenumber_cm⁻¹": 3381, "degeneracy": 1, "lies": "551% above the host's phonon bands", "motion": "It mainly stretches N#1–H#2.", "shares_of_its_kinetic_energy": {"H#2": 0.94, "N#1": 0.06}, "moves_for_a_longest_of_1": {"N#1": "0.05 0.05 0.00", "H#2": "-0.73 -0.68 -0.03"}, "changes_of_bonds_with_those_moves": {"N#1–H#2": 1.07}, "direction_of_H#2's_move": "3° from a ⟨110⟩ direction", "isotopes_in_r²SCAN": [{"change": "D in place of H at H#2", "wavenumber_cm⁻¹": 2469, "shift_cm⁻¹": -912.6, "ratio_of_H's_to_D's": 1.37}, {"change": "¹⁵N in place of ¹⁴N at N#1", "wavenumber_cm⁻¹": 3374, "shift_cm⁻¹": -7.2}], "anharmonic_in_r²SCAN": {"fundamental_cm⁻¹": 3188, "change_from_the_harmonic_%": -5.7, "first_overtone_cm⁻¹": 6166, "fundamental_with_D_cm⁻¹": 2368, "ratio_of_H's_to_D's": 1.347, "change_in_N#1–H#2_in_Å_and_energy_in_eV": ["-0.262 2.653", "-0.131 0.465", "0.000 0.000", "0.131 0.253", "0.262 0.758", "0.393 1.281", "0.524 1.721"]}, "by_method_with_64_sites_and_one_k_point_cm⁻¹": {"r²SCAN": 3405, "HSE06": 3444, "PBEsol": 3230, "RPBE": 3305}, "methods'_range_as_%_of_their_mean": 6.4}, {"r²SCAN_wavenumber_cm⁻¹": 1252, "degeneracy": 1, "lies": "141% above the host's phonon bands", "motion": "H#2 moves across its bond to N#1: a bend, or wag.", "shares_of_its_kinetic_energy": {"H#2": 0.87, "N#1": 0.12}, "moves_for_a_longest_of_1": {"N#1": "-0.06 0.06 0.06", "H#2": "0.52 -0.53 -0.67"}, "changes_of_bonds_with_those_moves": {"N#1–Si#3": 0.1}, "direction_of_H#2's_move": "7° from a ⟨111⟩ direction", "isotopes_in_r²SCAN": [{"change": "D in place of H at H#2", "no_value": "It then mixes with other modes, or no longer counts as local."}, {"change": "¹⁵N in place of ¹⁴N at N#1", "wavenumber_cm⁻¹": 1247, "shift_cm⁻¹": -4.3}], "by_method_with_64_sites_and_one_k_point_cm⁻¹": {"r²SCAN": 1241, "HSE06": 1236, "PBEsol": 1170, "RPBE": 1180}, "methods'_range_as_%_of_their_mean": 5.9}, {"r²SCAN_wavenumber_cm⁻¹": 1067, "degeneracy": 1, "lies": "105% above the host's phonon bands", "shares_of_its_kinetic_energy": {"N#1": 0.7, "H#2": 0.1, "Si#3": 0.1, "Si#4": 0.09}, "moves_for_a_longest_of_1": {"N#1": "-0.41 0.40 0.39", "H#2": "-0.52 0.51 0.68", "Si#3": "0.15 -0.06 -0.09", "Si#4": "0.05 -0.14 -0.10"}, "changes_of_bonds_with_those_moves": {"N#1–Si#3": 0.85, "N#1–Si#4": -0.84}, "direction_of_N#1's_move": "1° from a ⟨111⟩ direction", "isotopes_in_r²SCAN": [{"change": "D in place of H at H#2", "no_value": "It then mixes with other modes, or no longer counts as local."}, {"change": "¹⁵N in place of ¹⁴N at N#1", "wavenumber_cm⁻¹": 1041, "shift_cm⁻¹": -25.7}], "by_method_with_64_sites_and_one_k_point_cm⁻¹": {"r²SCAN": 1072, "HSE06": 1079, "PBEsol": 1020, "RPBE": 1027}, "methods'_range_as_%_of_their_mean": 5.6}, {"r²SCAN_wavenumber_cm⁻¹": 644, "degeneracy": 1, "lies": "24% above the host's phonon bands", "shares_of_its_kinetic_energy": {"Si#4": 0.34, "Si#3": 0.34, "N#1": 0.27}, "moves_for_a_longest_of_1": {"N#1": "-0.73 -0.68 -0.08", "H#2": "-0.76 -0.60 -0.11", "Si#3": "0.69 -0.12 -0.39", "Si#4": "-0.09 0.67 0.44"}, "changes_of_bonds_with_those_moves": {"N#1–Si#3": 1.06, "N#1–Si#4": 1.1}, "direction_of_N#1's_move": "5° from a ⟨110⟩ direction", "isotopes_in_r²SCAN": [{"change": "¹⁵N in place of ¹⁴N at N#1", "wavenumber_cm⁻¹": 638, "shift_cm⁻¹": -5.7}]}], "light_atoms_in_r²SCAN": [{"atom": "H#2", "neighbours_Å": {"N#1": 1.017}, "principal_axes": [{"axis": "-0.73 -0.68 -0.03", "force_constant_eV/Å²": 39.7, "own_wavenumber_cm⁻¹": 3272, "quartiles_cm⁻¹": [3380, 3380, 3380]}, {"axis": "-0.52 0.53 0.67", "force_constant_eV/Å²": 5.52, "own_wavenumber_cm⁻¹": 1220, "quartiles_cm⁻¹": [1250, 1250, 1250]}, {"axis": "0.44 -0.51 0.74", "force_constant_eV/Å²": 0.29, "own_wavenumber_cm⁻¹": 281, "quartiles_cm⁻¹": [180, 290, 320]}], "harmonic_zero_point_energy_saved_by_D_meV": 84}, {"atom": "N#1", "neighbours_Å": {"H#2": 1.017, "Si#3": 1.702, "Si#4": 1.706}, "principal_axes": [{"axis": "0.68 -0.48 -0.56", "force_constant_eV/Å²": 51.1, "own_wavenumber_cm⁻¹": 996, "quartiles_cm⁻¹": [1070, 1070, 1070]}, {"axis": "-0.63 -0.76 -0.12", "force_constant_eV/Å²": 46.8, "own_wavenumber_cm⁻¹": 953, "quartiles_cm⁻¹": [290, 350, 640]}, {"axis": "0.37 -0.44 0.82", "force_constant_eV/Å²": 2.05, "own_wavenumber_cm⁻¹": 199, "quartiles_cm⁻¹": [20, 140, 290]}]}], "bonds_by_method_with_64_sites_and_one_k_point_Å": {"N#1–H#2": {"r²SCAN": 1.015, "HSE06": 1.015, "PBEsol": 1.033, "RPBE": 1.024}}, "host_crystal": {"primitive_cell_Å": ["0.0000 2.7221 -2.7221", "-2.7221 -2.7221 0.0000", "0.0000 2.7221 2.7221"], "supercell_matrices": {"216 sites": [[-3, -6, -3], [-3, 0, 3], [-3, 0, -3]], "64 sites": [[-2, -4, -2], [-2, 0, 2], [-2, 0, -2]]}}, "run_times": ["r²SCAN relaxation, force constants and local modes, in VASP, in the main cell (218 atoms): 6,828 s on 32 vCPUs (AMD EPYC).", "r²SCAN relaxation and displacements, in VASP, in the small cell (66 atoms): 439 s on 16 vCPUs (AMD EPYC).", "HSE06 relaxation and displacements, in VASP, in the small cell (66 atoms): 1,000 s on 16 vCPUs (AMD EPYC).", "PBEsol relaxation and displacements, in VASP, in the small cell (66 atoms): 214 s on 16 vCPUs (AMD EPYC).", "RPBE relaxation and displacements, in VASP, in the small cell (66 atoms): 132 s on 16 vCPUs (AMD EPYC).", "r²SCAN single point at another spin, in VASP, in the small cell (66 atoms): 73 s on 16 vCPUs (AMD EPYC)."]}